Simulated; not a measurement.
{"formula": "Hf2(PO4)2(SeO4)", "space_group": "Cc", "property": "band gap", "method": {"name": "HSE06, without phonons or spin–orbit coupling, but for the values that name the coupling", "program": "dft", "known_error": "In our tests on crystals other than halides to which it gave 4 to 6 eV, HSE06 missed 14 measured band gaps by 0.4 eV on average, nearly always too narrow, and 28 edges of absorption by as much, either way."}, "notes": ["The change that spin–orbit coupling makes to the gap is from HSE06 made self-consistent with it.", "Coordinates of k are in the reciprocal axes of the conventional cell."], "structure": {"cell": {"a": 15.442, "b": 8.964, "c": 9.235, "beta": 124.06}, "sites": [["Hf", "4a", 0, 0.2312, 0], ["Hf", "4a", 0.2149, 0.2538, 0.6418], ["P", "4a", 0.1117, 0.0278, 0.8258], ["P", "4a", 0.2473, 0.394, 0.3248], ["Se", "4a", 0.4584, 0.0964, 0.8064], ["O", "4a", 0.032, 0.0687, 0.1691], ["O", "4a", 0.0478, 0.1243, 0.8707], ["O", "4a", 0.0615, 0.3224, 0.4691], ["O", "4a", 0.1467, 0.3216, 0.173], ["O", "4a", 0.1696, 0.1284, 0.7741], ["O", "4a", 0.1862, 0.0719, 0.4803], ["O", "4a", 0.2548, 0.3685, 0.4962], ["O", "4a", 0.2425, 0.4373, 0.7897], ["O", "4a", 0.3451, 0.3292, 0.3436], ["O", "4a", 0.3637, 0.1678, 0.814], ["O", "4a", 0.4623, 0.0831, 0.3306], ["O", "4a", 0.4433, 0.1259, 0.6201]], "relaxed_in": "r²SCAN", "starting_structure": "a guess, made by putting other elements into another crystal's structure, and relaxing or resizing it with learned potentials"}, "values": {"band_gap_eV": 5.56, "gap_type": "indirect, but nearly direct", "valence_top_at": "zone-boundary point k = (1, 0, 0)", "conduction_bottom_at": "Γ", "least_direct_gap_eV": 5.59, "least_direct_gap_at": "Γ", "band_gap_with_spin_orbit_eV": 5.56, "least_direct_gap_with_spin_orbit_eV": 5.58}, "ground_state": {"method": "r²SCAN", "program": "dft", "energy_above_hull_meV_per_atom": 0, "band_gap_eV": 4.26, "band_gap_with_spin_orbit_eV": 4.25, "magnetic_order": "none"}, "run_times": {"this_property": ["HSE06 single point with band energies (34 atoms, 16 k-points, bands at 4 k-points): 66 s on 16 vCPUs (AMD EPYC).", "HSE06 single point (34 atoms, 8 k-points): 24 s on 16 vCPUs (AMD EPYC).", "HSE06+SOC single point (34 atoms, 8 k-points): 2.1 min on 32 vCPUs (AMD EPYC).", "Together these used 92 vCPU-minutes."]}}